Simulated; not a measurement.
{"material": "Cmcm CaAg(001) on R-3 MgPSe₃(0001)", "family": "metals on semiconductors and insulators", "design": {"substrate": "MgPSe3", "film": "CaAg", "fit": 1}, "method": "One abrupt interface between two stoichiometric slabs in vacuum, at 0 K, with the film strained to the substrate. Each crystal was relaxed beforehand in r²SCAN+rVV10 in VASP. The learned potential PET-MAD ranked its faces and endings, and with D3 chose the arrangement, and but for a ferromagnet set the film's thinning and inner displacements and each slab's far face, which DFT holds as they are. r²SCAN+rVV10 in our DFT code (PAW, 480 eV, dipole correction) relaxed up to 6 Å on each side of the interface, and the same atoms of each slab alone, for up to three pairs of endings. The values are those of the pair with the highest work of separation less what its two cuts cost in the potential. Band edges are those of the unstrained bulk crystals in HSE06, plus any spin–orbit shift from r²SCAN in VASP, lined up by the atoms' potentials in each slab's middle, and followed to the interface along any field there.", "check_against_measurements": {"summary": "The barriers were compared with published measurements on 249 pairs, whatever face was measured and with a pair's two barriers related by its measured gap, and were 0.45 eV off for electrons and 0.53 for holes (root mean square), with the largest misses on wide gaps. Their differences between two substrates under one metal beat predicting none, though for electrons only narrowly without the gaps of over 5 eV, but those between two metals on one substrate didn't: they were 0.44 eV off against 0.38, though 70% of those measured at 0.2 eV or more had the right sign. The works were compared with those of 62 pairs, mostly from liquid drops on ceramics or glass and then raised by 28% (the median by which the solid metals' calculated surface energies exceed their liquids' measured surface tensions), and were 0.76 J/m² too high on average, most of all on nitrides, SiC and diamond, and their differences were worse than predicting none (1.04 against 0.54 J/m²). The dipole is unchecked. Where two metals' barriers were calculated to differ by 0.65 eV or more, the measured difference was typically a third of that, so a ranking of metals is the calculation's, and may not hold in real contacts. The 25 electron barriers that were calculated at 0.6 eV or less, with 1.5 eV or more for holes, were 0.5 eV too low on average. About a fifth of the library was added after this comparison: most of its magnets, ordered alloys and semimetals, every crystal of over 24 atoms, and those with Pr, Nd or a noble gas. Eleven electron barriers with those metals, seven of them Cr's, were then 0.77 eV off, or 0.43 without Cr on BN, which was 2.2 eV too low. Three more were stopped unfinished.", "properties": {"electron barrier": {"bar": "missed, with an error in a change of substrate of 0.63 eV, against a bar of 0.40 and 1.31 for predicting no change", "least_change_taken_as_resolved": "0.65 eV"}, "hole barrier": {"bar": "missed, with an error in a change of substrate of 0.80 eV, against a bar of 0.40 and 1.71 for predicting no change", "least_change_taken_as_resolved": "0.8 eV"}}, "failed": {"a barrier's change between two metals on one substrate": "an error of 0.44 eV, against a bar of 0.40 and 0.38 for predicting no change", "work of separation": "an error in a change of 1.04 J/m², against a bar of 0.45 and 0.54 for predicting no change"}}, "warnings": ["Nothing tests whether the two crystals would react, or whether this interface could be grown. Other faces, endings or oxygen contents can give very different values."], "caution": "Some of these results are doubtful; see the notes after them.", "substrate": {"formula": "MgPSe3", "space_group": "R-3", "lattice_lengths_A": [6.392, 6.392, 20.19], "face": "(0001)", "cells_in_the_ending": 1, "outer_planes_before_relaxing": "Se₃, P at 0.6 Å, Mg₂ at 1.7 Å, P at 2.8 Å", "hse06_gap_eV": 3.0, "spin_orbit_coupling_included": true, "bare_ionisation_energy_eV": 6.61, "bare_electron_affinity_eV": 3.61}, "film": {"formula": "CaAg", "space_group": "Cmcm", "lattice_lengths_A": [3.979, 11.276, 4.695], "face": "(001)", "cells_in_the_ending": 1, "outer_planes_before_relaxing": "CaAg, CaAg at 2.3 Å", "bare_work_function_eV": 3.23}, "fit": "5 cells of CaAg(001) on 3 of MgPSe₃(0001), with [510] along [10-10], in 106.1 Å² and 140 atoms; the film is strained by −1.8% and −3.6% in the plane and +2.8% along its normal", "values": {"electron_barrier_eV": 1.05, "hole_barrier_eV": 1.95, "work_of_separation_J_per_m2": 1.41, "shortest_distance_across_A": 2.72, "interface_dipole_eV": -1.43}, "standard_errors": {}, "definitions": {"electron_barrier_eV": "The substrate's conduction edge less the Fermi level.", "hole_barrier_eV": "The Fermi level less the substrate's valence edge.", "work_of_separation_J_per_m2": "The energy to part the interface into two relaxed slabs, with the film still strained.", "shortest_distance_across_A": "The shortest distance between an atom of the substrate and one of the film.", "interface_dipole_eV": "How far joining raises the film's levels against the substrate's, from where a common vacuum level puts them."}, "search": ["the learned potential PET-MAD, with D3's dispersion, relaxed 32 placings, and has a work of separation of 1.52 J/m² for this one", "MgPSe₃ ends, before relaxing and in one cell of its face, in Se₃, P at 0.6 Å, Mg₂ at 1.7 Å, P at 2.8 Å", "CaAg ends, before relaxing and in one cell of its face, in CaAg, CaAg at 2.3 Å"], "other_endings": [], "bonding": "shortest distance across 2.72 Å (Ag–Se, the film's atom first); contacts within 1.17 times their covalent radii and 0.7 Å of both atoms' shortest: Ag–Se 4.7 per nm² at 2.72–2.99 Å, Ca–Se 15.1 per nm² at 2.75–3.33 Å, Ag–P 2.8 per nm² at 2.80–2.87 Å", "structure": {"cell_A": [[0.0, 11.071, 0.0], [-9.588, -5.535, 0.0], [0.0, 0.0, 43.2]], "symbols": "Se Se Se P Mg Mg P Se Se Se Se Se Se P Mg Mg P Se Se Se Se Se Se P Mg Mg P Se Se Se Se Se Se P Mg Mg P Se Se Se Se Se Se P Mg Mg P Se Se Se Se Se Se P Mg Mg P Se Se Se Se Se Se P Mg Mg P Se Se Se Se Se Se P Mg Mg P Se Se Se Se Se Se P Mg Mg P Se Se Se Ca Ag Ca Ag Ca Ag Ca Ag Ca Ag Ca Ag Ca Ag Ca Ag Ca Ag Ca Ag Ca Ag Ca Ag Ca Ag Ca Ag Ca Ag Ca Ag Ca Ag Ca Ag Ca Ag Ca Ag Ca Ag Ca Ag Ca Ag Ca Ag Ca Ag", "substrate_atoms": 90, "positions_from_the_learned_potential_A": [[-2.15, 3.67, 7.2], [-2.14, 0.02, 7.2], [-5.31, 1.84, 7.2], [-3.2, 1.84, 7.81], [-6.4, 3.69, 8.91], [-6.4, 0.0, 8.93], [-3.2, 1.85, 10.02], [-4.24, 0.02, 10.62], [-4.26, 3.67, 10.62], [-1.09, 1.86, 10.63], [-5.36, 1.84, 13.91], [-8.51, 3.72, 13.91], [-5.3, 5.51, 13.91], [-6.39, 0.0, 14.52], [-3.2, 1.85, 15.6], [-6.39, 3.69, 15.65], [-3.2, 5.54, 16.73], [-4.23, 3.7, 17.33], [-1.07, 1.82, 17.33], [-4.28, 0.02, 17.33], [-5.45, 5.5, 20.68], [-5.52, 1.86, 20.61], [-8.52, 3.79, 20.67], [-6.47, 3.69, 21.42], [-3.32, 5.38, 22.23], [-3.21, 1.84, 21.81], [-6.47, 3.78, 23.7], [-7.59, 1.76, 23.96], [-8.26, 6.05, 26.16], [-4.3, 3.13, 23.82], [-5.34, -1.86, 7.2], [-5.34, 5.55, 7.2], [-8.5, -3.7, 7.2], [-6.39, 7.38, 7.81], [-0.0, 3.69, 8.91], [-0.0, 0.0, 8.93], [-6.39, -3.69, 10.02], [-7.44, 5.55, 10.62], [-7.46, -1.87, 10.62], [-4.28, 7.39, 10.63], [-8.55, -3.7, 13.91], [-2.12, 3.72, 13.91], [-8.5, -0.02, 13.91], [-9.59, -5.54, 14.52], [-6.39, 7.38, 15.6], [-9.59, -1.85, 15.65], [-6.39, -0.0, 16.73], [-7.43, -1.84, 17.33], [-4.27, 7.35, 17.33], [-7.48, 5.56, 17.33], [-8.41, 0.0, 20.7], [-8.37, -3.53, 20.9], [-2.01, 3.78, 20.48], [-9.57, -1.71, 21.39], [-6.26, -0.05, 22.44], [-6.18, 7.44, 22.5], [-9.54, -1.62, 23.61], [-1.34, 2.15, 23.77], [-1.26, 5.76, 23.89], [-6.52, -1.88, 24.38], [-8.54, 3.67, 7.2], [-8.53, 0.02, 7.2], [-2.11, 7.37, 7.2], [-0.0, 7.38, 7.81], [-3.2, -1.84, 8.91], [-3.2, 5.54, 8.93], [-0.0, 7.38, 10.02], [-1.05, 5.55, 10.62], [-1.06, 9.2, 10.62], [-7.48, 1.86, 10.63], [-2.16, 7.37, 13.91], [-5.32, -1.82, 13.91], [-2.11, -0.02, 13.91], [-3.2, 5.54, 14.52], [-0.0, 7.38, 15.6], [-3.2, -1.85, 15.65], [-0.0, 11.07, 16.73], [-1.04, 9.23, 17.33], [-7.47, 1.82, 17.33], [-1.09, 5.56, 17.33], [-2.17, -0.12, 20.45], [-2.21, 7.37, 20.71], [-5.22, -1.86, 20.79], [-3.13, 9.21, 21.46], [-0.17, 0.21, 22.06], [-0.01, 7.44, 22.16], [-3.08, 9.18, 23.74], [-4.68, 6.3, 24.29], [-3.86, 0.23, 23.98], [-0.81, 9.55, 23.9], [-9.0, 3.18, 36.0], [-6.31, 4.73, 35.94], [-5.93, 2.73, 33.65], [-8.62, 1.19, 33.66], [-8.96, 3.22, 31.28], [-6.23, 4.76, 31.28], [-5.94, 2.72, 29.07], [-8.55, 1.16, 28.84], [-8.94, 3.18, 26.28], [-6.04, 4.4, 26.55], [-3.24, 4.29, 36.0], [-0.56, 5.84, 35.94], [-0.18, 3.84, 33.65], [-2.87, 2.3, 33.66], [-3.21, 4.33, 31.28], [-0.48, 5.87, 31.28], [-0.28, 3.83, 29.0], [-2.85, 2.29, 28.85], [-3.02, 4.69, 25.95], [-0.26, 5.71, 26.63], [-7.08, -0.14, 36.0], [-4.39, 1.41, 35.94], [-4.02, -0.59, 33.65], [-6.7, -2.13, 33.66], [-7.04, -0.1, 31.28], [-4.31, 1.44, 31.28], [-4.01, -0.57, 28.87], [-6.86, -1.91, 28.82], [-6.65, 0.15, 26.22], [-4.41, 2.05, 26.63], [-1.33, 0.97, 36.0], [-8.23, -3.02, 35.94], [-7.85, 6.05, 33.65], [-0.95, 10.04, 33.66], [-1.29, 1.0, 31.28], [-8.15, -2.99, 31.28], [-7.88, 6.06, 28.94], [-1.02, 9.95, 28.82], [-1.57, 0.66, 26.16], [-8.6, -2.31, 26.35], [-5.16, 7.61, 36.0], [-2.48, 9.16, 35.94], [-2.1, 7.16, 33.65], [-4.79, 5.62, 33.66], [-5.13, 7.65, 31.28], [-2.4, 9.19, 31.28], [-2.05, 7.1, 28.96], [-4.72, 5.53, 28.82], [-5.63, 7.58, 26.48], [-2.59, 8.78, 26.62]], "relaxed_positions_A": [[-2.15, 3.67, 7.2], [-2.14, 0.02, 7.2], [-5.31, 1.84, 7.2], [-3.2, 1.84, 7.81], [-6.4, 3.69, 8.91], [-6.4, 0.0, 8.93], [-3.2, 1.85, 10.02], [-4.24, 0.02, 10.62], [-4.26, 3.67, 10.62], [-1.09, 1.86, 10.63], [-5.36, 1.84, 13.91], [-8.51, 3.72, 13.91], [-5.3, 5.51, 13.91], [-6.39, 0.0, 14.52], [-3.2, 1.85, 15.6], [-6.39, 3.69, 15.65], [-3.2, 5.54, 16.73], [-4.23, 3.7, 17.33], [-1.07, 1.82, 17.33], [-4.28, 0.02, 17.33], [-5.41, 5.49, 20.62], [-5.5, 1.88, 20.62], [-8.49, 3.78, 20.72], [-6.42, 3.73, 21.48], [-3.27, 5.38, 22.19], [-3.2, 1.82, 21.84], [-6.4, 3.86, 23.83], [-7.53, 1.78, 23.98], [-8.29, 6.11, 26.11], [-4.24, 3.14, 23.88], [-5.34, -1.86, 7.2], [-5.34, 5.55, 7.2], [-8.5, -3.7, 7.2], [-6.39, 7.38, 7.81], [-0.0, 3.69, 8.91], [-0.0, 0.0, 8.93], [-6.39, -3.69, 10.02], [-7.44, 5.55, 10.62], [-7.46, -1.87, 10.62], [-4.28, 7.39, 10.63], [-8.55, -3.7, 13.91], [-2.12, 3.72, 13.91], [-8.5, -0.02, 13.91], [-9.59, -5.54, 14.52], [-6.39, 7.38, 15.6], [-9.59, -1.85, 15.65], [-6.39, 0.0, 16.73], [-7.43, -1.84, 17.33], [-4.27, 7.35, 17.33], [-7.48, 5.56, 17.33], [-8.41, -0.02, 20.73], [-8.4, -3.58, 20.87], [-1.96, 3.75, 20.5], [-9.53, -1.75, 21.47], [-6.23, -0.02, 22.42], [-6.2, 7.45, 22.39], [-9.55, -1.7, 23.74], [-1.33, 2.05, 23.74], [-1.25, 5.71, 23.9], [-6.56, -1.86, 24.27], [-8.54, 3.67, 7.2], [-8.53, 0.02, 7.2], [-2.11, 7.37, 7.2], [-0.0, 7.38, 7.81], [-3.2, -1.84, 8.91], [-3.2, 5.54, 8.93], [-0.0, 7.38, 10.02], [-1.05, 5.55, 10.62], [-1.06, 9.2, 10.62], [-7.48, 1.86, 10.63], [-2.16, 7.37, 13.91], [-5.32, -1.82, 13.91], [-2.11, -0.02, 13.91], [-3.2, 5.54, 14.52], [0.0, 7.38, 15.6], [-3.2, -1.85, 15.65], [0.0, 11.07, 16.73], [-1.04, 9.23, 17.33], [-7.47, 1.82, 17.33], [-1.09, 5.56, 17.33], [-2.16, -0.15, 20.49], [-2.17, 7.37, 20.69], [-5.21, -1.84, 20.73], [-3.14, 9.18, 21.48], [-0.16, 0.15, 22.12], [0.02, 7.42, 22.22], [-3.16, 9.12, 23.8], [-4.74, 6.28, 24.15], [-3.88, 0.2, 24.01], [-0.87, 9.45, 23.92], [-9.0, 3.2, 36.01], [-6.32, 4.74, 35.96], [-5.94, 2.75, 33.66], [-8.63, 1.2, 33.67], [-8.97, 3.23, 31.29], [-6.24, 4.78, 31.29], [-5.94, 2.73, 29.08], [-8.59, 1.21, 28.86], [-8.93, 3.22, 26.29], [-6.09, 4.4, 26.58], [-3.25, 4.31, 36.01], [-0.56, 5.85, 35.96], [-0.19, 3.86, 33.66], [-2.88, 2.31, 33.67], [-3.22, 4.34, 31.29], [-0.48, 5.89, 31.29], [-0.28, 3.88, 29.0], [-2.85, 2.3, 28.86], [-3.07, 4.77, 26.01], [-0.3, 5.77, 26.64], [-7.09, -0.12, 36.01], [-4.4, 1.42, 35.96], [-4.02, -0.57, 33.66], [-6.71, -2.12, 33.67], [-7.05, -0.09, 31.29], [-4.32, 1.46, 31.29], [-4.02, -0.55, 28.86], [-6.86, -1.93, 28.82], [-6.67, 0.13, 26.21], [-4.44, 2.06, 26.65], [-1.33, 0.98, 36.01], [-8.23, -3.01, 35.96], [-7.86, 6.07, 33.66], [-0.96, 10.06, 33.67], [-1.3, 1.02, 31.29], [-8.15, -2.97, 31.29], [-7.9, 6.09, 28.9], [-1.03, 9.97, 28.83], [-1.6, 0.69, 26.2], [-8.67, -2.27, 26.34], [-5.17, 7.63, 36.01], [-2.48, 9.17, 35.96], [-2.1, 7.18, 33.66], [-4.79, 5.63, 33.67], [-5.13, 7.66, 31.29], [-2.4, 9.21, 31.29], [-2.09, 7.13, 28.97], [-4.77, 5.55, 28.82], [-5.66, 7.59, 26.38], [-2.61, 8.79, 26.6]], "largest_force_eV_per_A": 0.053}, "notes_on_the_results": {"known_limit": "The crystals have begun to react or mix, which the values include, where atoms have lost at least half of their shortest bonds to their own crystal and are bonded to the other: 1 Se of MgPSe₃ (from P to Ag) and 2 Se of MgPSe₃ (from P to Ca). Against measurements of liquid metals on crystals with a gap, this method's works of separation did worse than predicting no change. They are those of ideal, clean faces, and can be many times the measured ones, above all on diamond, SiC and nitrides. Our DFT code often warns that a k-mesh, which is shifted off Γ, lacks the crystal's symmetry. For 107 bulk crystals with that warning, the HSE06 gaps were within 0.1 eV of VASP's. Its effect on the slabs is untested.", "warnings": ["The interface has rearranged, moving an atom of Se in MgPSe₃ by 2.3 Å. The work includes that, and another search could end elsewhere."]}, "run_times": ["structure search with the learned potential PET-MAD and D3 (140 atoms): 354 s on 16 vCPUs (AMD EPYC).", "r²SCAN+rVV10 potentials and edges of a bulk crystal in our DFT code (10 atoms): 7 s on 16 vCPUs (AMD EPYC).", "HSE06 band edges of a bulk crystal in our DFT code (10 atoms): 19 s on 16 vCPUs (Intel Xeon).", "r²SCAN+rVV10 relaxation of a slab in our DFT code, 2 runs (90 to 140 atoms): 43 to 513 s each on 16 vCPUs (AMD EPYC, Intel Xeon).", "r²SCAN+rVV10 single point of a slab in our DFT code, 2 runs (90 to 140 atoms): 234 to 311 s each on 16 vCPUs (AMD EPYC, Intel Xeon).", "r²SCAN+rVV10 relaxation of a slab in our DFT code (50 atoms): 125 s on 16 vCPUs (AMD EPYC).", "r²SCAN+rVV10 single point of a slab in our DFT code (50 atoms): 418 s on 16 vCPUs (Intel Xeon)."]}